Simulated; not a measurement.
{"formula": "Ba3UZrS6", "space_group": "R-3c", "property": "magnetic ordering temperature, exchange couplings and magnons", "method": {"name": "r²SCAN linear response, with a classical Monte Carlo", "program": "The DFT code and UppASD 6.0.2", "known_error": "Our tests had too few crystals with such spins to give its error."}, "notes": ["These values belong to the calculated collinear order, which may well not be the real one, and another order would have others.", "The spins are turned slightly, with all the electrons free to relax, and the energy is mapped on E = −Σ J e·e over pairs of unit vectors, so a positive J favours parallel spins.", "The response is on a k-mesh of 24 points, with 452 empty bands and a smearing of 0.05 eV.", "The Curie–Weiss temperature is much rougher than an ordering temperature, and can have the wrong sign where couplings compete.", "With the same couplings, quantum spins S would have mean-field and Curie–Weiss temperatures (S + 1)/S times as large as these classical ones.", "The remaining notes are on the crystal's structure and ground state.", "A partly filled 5f shell has several states in r²SCAN, and a calculation can end in one that is up to 0.1 eV per atom above the lowest, with another gap and another ranking of the magnetic orders.", "The ground state's moments on uranium are the spins alone, without the orbital moments that spin–orbit coupling brings. The real moments on uranium, and their order, may be quite different, or they may vanish.", "r²SCAN puts the filled 5f levels of uranium too high and the empty ones too low, so the real gap may be much wider than r²SCAN's.", "r²SCAN+rVV10 can choose the wrong magnetic order, or give one to a crystal that really has none."], "caution": "Some of these results are doubtful; see the notes after them.", "structure": {"cell": {"a": 12.205, "c": 13.667}, "sites": [["Ba", "18e", 0.3745, 0, 0.25], ["U", "6a", 0, 0, 0.25], ["Zr", "6b", 0, 0, 0], ["S", "36f", 0.0252, 0.1828, 0.387]], "relaxed_in": "r²SCAN+rVV10", "starting_structure": "a guess, made by putting other elements into another crystal's structure, and relaxing or resizing it with learned potentials"}, "values": {"curie_temperature_K": null}, "ground_state": {"method": "r²SCAN+rVV10", "program": "dft", "energy_above_hull_meV_per_atom": 0, "magnetic_order": "ferrimagnetic", "kind_of_order_is_decided_in_this_method": false}, "notes_on_the_results": {"notes": ["Because of the f moments of U, none of the figures below is given as a value.", "In this calculation it is an insulator, with a gap of 0.30 eV. That is judged on a k-mesh, between whose points so narrow a gap may close. Its spins are U 2.77 μB, with what they induce around them. Spin–orbit coupling is left out, and the functional describes the f moments of U badly, so what follows may be far from the truth.", "The chief couplings in meV, each with the first atom's number of such neighbours and how their spins lie: U–U −34.2 (2 at 6.83 Å, opposed), −0.15 to +0.03 (6 at 7.41 Å, 33% opposed), −0.11 (4 at 8.39 Å, half opposed), +0.05 (2 at 8.39 Å, opposed). They are chosen by strength, number and nearness, and the strongest left out is U–U +5.4 (2 at 13.67 Å, parallel).", "All of one atom's couplings add up to: U +68.2 meV. In such a sum each counts as positive where it favours this order. The model fades them out between 7 and 14 Å, and each sum is of the faded ones, though the chief couplings are given whole. In the model, parallel spins lie 69 meV per spin above this order, with the structure held.", "This order isn't quite stable in the model, but cooling it in UppASD finds nothing that is lower by a thousandth of its energy.", "In a classical Monte Carlo (UppASD) it orders at 14 K, against 265 K in mean field. Its couplings of over a twentieth of the strongest join the spins only into chains. The Monte Carlo's figure then rests on what little holds the order together, and on the shape of the sample that was simulated, so it isn't given as a value. Whether and where the real crystal orders would also depend on quantum fluctuations and on the anisotropy, which is left out. The Curie–Weiss temperature is −266 K for these classical spins.", "Magnons, by UppASD's linear spin-wave theory without anisotropy: their band is 50 meV wide, and long waves travel at 51 km/s in the fastest direction. The long waves' speed in the slowest direction couldn't be settled.", "The remaining notes are on the crystal's structure and ground state.", "The magnetic order is undecided, since the states that were compared may fill their orbitals differently. Its opposed U moments are equal, as in an antiferromagnet, and it counts as ferrimagnetic only because the cell that was calculated lacks the symmetry that relates their sites in the structure that is given.", "In its magnetic order, a distortion shifts atoms by up to 0.02 Å, which is averaged out in the structure that is given.", "The ground state's band edges weren't searched for again with spin–orbit coupling, so its gap with that may be too wide."]}, "run_times": {"this_property": ["r²SCAN single point (44 atoms, 16 k-points, spin-polarised, light settings): 1.7 min on 16 vCPUs (AMD EPYC).", "r²SCAN single point with exchange couplings (44 atoms, 24 k-points, spin-polarised): 18 min on 32 vCPUs (Intel Xeon).", "UppASD, classical Heisenberg Monte Carlo temperature scan with the model's ground state and spin waves (4 spins and 86 couplings per cell, supercells of some thousands of spins): 23 s on 16 vCPUs (AMD EPYC).", "Together these used 10 vCPU-hours."]}}